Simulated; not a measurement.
{"series": "Ordered monolayers: R = dodecyl; bare W(110); 4.72 molecules per nm²", "what_changes": "the head", "about": "These values are gathered from the members' own records, and the series may have further members that aren't given here. A pair of members is compared in the methods that have both. The methods disagree on it if two put it in opposite orders, each by more than any stated margin, and it's otherwise too close to tell if one is within that margin. Signs are counted likewise. A percentage is null where the mean size is within the margin. Agreement between methods doesn't show that they're right.", "quantities": [{"quantity": "the energy of the equation, per molecule, in eV", "methods_and_checks": ["Plane-wave PAW DFT in VASP 6.6.1, at 0 K with no vibrations. rev-vdW-DF2 relaxed the structures, and r²SCAN+rVV10, optB88-vdW and BEEF-vdW are single points on those. These calculations missed our marks against measured monolayers, as their changes of work function are off by 69 to 87%, mostly too negative, and their energies are unchecked. A second, harder search of 55 random layers found a packing over 0.1 eV lower for 3 of them, by up to 0.3 eV (16%). It moved their changes of work function, which depend strongly on the packing, by about 0.14 eV (12%) on average, and by up to 1.6 eV."], "members": [{"member": "R–COOH → RCOO* + ½ H₂", "note": "A carboxylate has bent over, and binds through its carbon too, with two single C–O bonds. Its dipole is unlike the upright form's.", "rev-vdW-DF2": -3.16, "r²SCAN+rVV10": -3.31, "optB88-vdW": -3.57}, {"member": "R–C≡CH → RCC* + ½ H₂", "rev-vdW-DF2": -4.63, "r²SCAN+rVV10": -4.96, "optB88-vdW": -4.82, "BEEF-vdW": -4.01}, {"member": "R–NH₂ → RNH₂*", "rev-vdW-DF2": -2.06, "r²SCAN+rVV10": -2.12, "optB88-vdW": -2.45, "BEEF-vdW": -1.62}, {"member": "R–OH → RO* + ½ H₂", "rev-vdW-DF2": -2.45, "r²SCAN+rVV10": -2.55, "optB88-vdW": -2.87, "BEEF-vdW": -1.97}, {"member": "R–PO(OH)₂ → RPO₃* + H₂", "rev-vdW-DF2": -4.35, "r²SCAN+rVV10": -4.54, "optB88-vdW": -4.88, "BEEF-vdW": -3.72}, {"member": "R–PO(OH)₂ → RPO₃H* + ½ H₂", "rev-vdW-DF2": -3.81, "r²SCAN+rVV10": -4.05, "optB88-vdW": -4.3, "BEEF-vdW": -3.09}, {"member": "R–SH → RS* + ½ H₂", "rev-vdW-DF2": -3.35, "r²SCAN+rVV10": -3.54, "optB88-vdW": -3.65, "BEEF-vdW": -2.86}, {"member": "R–SO₃H → RSO₃* + ½ H₂", "rev-vdW-DF2": -3.43, "r²SCAN+rVV10": -3.69, "optB88-vdW": -3.93, "BEEF-vdW": -2.83}]}, {"quantity": "the change of work function, in eV", "methods_and_checks": ["Plane-wave PAW DFT in VASP 6.6.1, at 0 K with no vibrations. rev-vdW-DF2 relaxed the structures, and r²SCAN+rVV10, optB88-vdW and BEEF-vdW are single points on those. These calculations missed our marks against measured monolayers, as their changes of work function are off by 69 to 87%, mostly too negative, and their energies are unchecked. A second, harder search of 55 random layers found a packing over 0.1 eV lower for 3 of them, by up to 0.3 eV (16%). It moved their changes of work function, which depend strongly on the packing, by about 0.14 eV (12%) on average, and by up to 1.6 eV."], "members": [{"member": "R–COOH → RCOO* + ½ H₂", "note": "A carboxylate has bent over, and binds through its carbon too, with two single C–O bonds. Its dipole is unlike the upright form's.", "rev-vdW-DF2": -1.18, "r²SCAN+rVV10": -1.3, "optB88-vdW": -1.09}, {"member": "R–C≡CH → RCC* + ½ H₂", "rev-vdW-DF2": -1.13, "r²SCAN+rVV10": -1.25, "optB88-vdW": -1.07, "BEEF-vdW": -1.03}, {"member": "R–NH₂ → RNH₂*", "rev-vdW-DF2": -2.96, "r²SCAN+rVV10": -3.14, "optB88-vdW": -2.96, "BEEF-vdW": -2.94}, {"member": "R–OH → RO* + ½ H₂", "rev-vdW-DF2": -2.38, "r²SCAN+rVV10": -2.49, "optB88-vdW": -2.36, "BEEF-vdW": -2.32}, {"member": "R–PO(OH)₂ → RPO₃* + H₂", "rev-vdW-DF2": -1.74, "r²SCAN+rVV10": -1.76, "optB88-vdW": -1.67, "BEEF-vdW": -1.59}, {"member": "R–PO(OH)₂ → RPO₃H* + ½ H₂", "rev-vdW-DF2": -3.13, "r²SCAN+rVV10": -3.23, "optB88-vdW": -3.1, "BEEF-vdW": -3.01}, {"member": "R–SH → RS* + ½ H₂", "rev-vdW-DF2": -2.28, "r²SCAN+rVV10": -2.4, "optB88-vdW": -2.23, "BEEF-vdW": -2.16}, {"member": "R–SO₃H → RSO₃* + ½ H₂", "rev-vdW-DF2": -3.47, "r²SCAN+rVV10": -3.59, "optB88-vdW": -3.43, "BEEF-vdW": -3.34}]}]}